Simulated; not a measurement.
{"material": "Fm-3m NdN(100) on R-3c Al₂O₃(11-23)", "family": "junctions of semiconductors and insulators", "design": {"substrate": "Al2O3", "film": "NdN", "fit": 1}, "method": "One abrupt interface between two stoichiometric slabs in vacuum, at 0 K, with the film strained to the substrate. Indices are on the axes of each space group's standard setting. Each crystal was relaxed beforehand in r²SCAN+rVV10 in VASP. The learned potential PET-MAD ranked its faces and endings, and with D3 chose the arrangement, and but for magnetic metals and some other magnets set the film's thinning and inner displacements and each slab's far face, which DFT holds as they are. r²SCAN+rVV10 in our DFT code (PAW, 480 eV, dipole correction) relaxed up to 6 Å on each side of the interface, and the same atoms of each slab alone, for up to three pairs of endings. The values are those of the pair with the highest work of separation less the cost of its two cuts, which is the potential's less what the bare slabs gain in DFT. Band edges are those of the unstrained bulk crystals in HSE06, plus any spin–orbit shift from r²SCAN in VASP, lined up by the atoms' potentials in each slab's middle, and followed to the interface along any field there.", "check_against_measurements": {"summary": "The valence offsets were compared with published measurements on 103 pairs, whatever face was measured, and the conduction offsets on 40, many of them derived from measured gaps. They were 0.91 and 0.93 eV off (root mean square). Half of the valence offsets were within 0.38 eV, but 19 missed by over 1 eV, and the worst by 3.9 eV. Sorted afterwards, those with a face that is said to be made neutral by a partly filled plane, or with a warning of a field, did no better than predicting no change, and those with a gap of over 6 eV were about 1.2 eV off. The work and the dipole are unchecked. About a fifth of the library was added after this comparison: most of its magnets, ordered alloys and semimetals, every crystal of over 24 atoms, and those with Pr, Nd or a noble gas.", "properties": {"valence offset": {"bar": "missed, with a mean error in a change of 0.92 eV, against a bar of 0.35 and 1.76 for predicting no change", "least_change_taken_as_resolved": "0.95 eV"}, "conduction offset": {"bar": "missed, with a mean error in a change of 0.70 eV, against a bar of 0.35 and 1.42 for predicting no change", "least_change_taken_as_resolved": "0.95 eV"}}}, "known_limit": "Our DFT code often warns that a k-mesh, which is shifted off Γ, lacks the crystal's symmetry. For 107 bulk crystals with that warning, the HSE06 gaps were within 0.1 eV of VASP's. Its effect on the slabs is untested.", "warnings": ["The 4f electrons of Nd are held in the core, as for a trivalent atom, by pslibrary's PAW files with an added f projector that was set by agreement with VASP.", "In real NdN, 4f levels can lie inside this gap, which may then be narrower, and neither code has them.", "Nothing tests how far the two crystals would react in time, or whether this interface could be grown. Other faces, endings or oxygen contents can give very different values."], "caution": "Some of these results are doubtful; see the notes after them.", "substrate": {"formula": "Al2O3", "space_group": "R-3c", "lattice_lengths_A": [4.749, 4.749, 12.952], "face": "(11-23)", "cells_in_the_ending": 1, "outer_planes_before_relaxing": "Al, AlO₃ at 0.8 Å, AlO₃ at 1.1 Å, Al₂ at 2.0 Å (the cut goes through a plane of Al₂, and leaves it partly filled, with Al)", "on_the_relaxed_bare_face": "each element's outermost atom lies at a depth of 0.0 Å for O and 0.0 Å for Al", "hse06_gap_eV": 8.2, "r2scan_rvv10_gap_without_spin_orbit_coupling_eV": 7.18, "spin_orbit_coupling_included": false, "bare_ionisation_energy_eV": 7.59, "bare_electron_affinity_eV": -0.61}, "film": {"formula": "NdN", "space_group": "Fm-3m", "lattice_lengths_A": [5.144, 5.144, 5.144], "face": "(100)", "cells_in_the_ending": 1, "outer_planes_before_relaxing": "NdN, NdN at 2.6 Å", "on_the_relaxed_bare_face": "each element's outermost atom lies at a depth of 0.0 Å for Nd and 0.1 Å for N", "note": "The lattice lengths are the unstrained crystal's, and the bare levels the strained film's.", "hse06_gap_eV": 0.5, "r2scan_rvv10_gap_without_spin_orbit_coupling_eV": 0.09, "spin_orbit_coupling_included": true, "bare_ionisation_energy_eV": 3.72, "bare_electron_affinity_eV": 3.23}, "fit": "3 cells of NdN(100) on 1 of Al₂O₃(11-23), with [001] along [01-1-1], in 40.5 Å² and 134 atoms; the film is strained by +3.9% and −1.7% in the plane and −0.4% along its normal", "values": {"valence_offset_eV": 3.08, "conduction_offset_eV": -4.62, "work_of_separation_J_per_m2": 2.19, "shortest_distance_across_A": 1.83, "interface_dipole_eV": -0.78, "alignment": "straddling (type I), with the lower conduction edge in NdN and the higher valence edge in NdN"}, "standard_errors": {}, "definitions": {"valence_offset_eV": "The film's valence edge less the substrate's.", "conduction_offset_eV": "The film's conduction edge less the substrate's.", "work_of_separation_J_per_m2": "The energy to part the interface into two relaxed slabs, with the film still strained.", "shortest_distance_across_A": "The shortest distance between an atom of the substrate and one of the film.", "interface_dipole_eV": "How far joining raises the film's levels against the substrate's, from where a common vacuum level puts them."}, "search": ["the learned potential PET-MAD, with D3's dispersion, relaxed 32 placings, and has a work of separation of 2.29 J/m² for this one", "Al₂O₃ ends, before relaxing and in one cell of its face, in Al, AlO₃ at 0.8 Å, AlO₃ at 1.1 Å, Al₂ at 2.0 Å (the cut goes through a plane of Al₂, and leaves it partly filled, with Al)", "NdN ends, before relaxing and in one cell of its face, in NdN, NdN at 2.6 Å", "the potential has no spin, and was given La in place of Nd"], "other_endings": [], "bonding": "shortest distance across 1.83 Å (N–Al, the film's atom first); contacts within 1.17 times their covalent radii and 0.7 Å of both atoms' shortest: N–Al 2.5 per nm² at 1.83 Å, Nd–O 12.3 per nm² at 2.45–3.11 Å, Nd–Al 2.5 per nm² at 3.06 Å", "structure": {"cell_A": [[5.115, 0.0, 0.0], [2.205, 7.925, 0.0], [0.0, 0.0, 51.84]], "symbols": "Al O Al O O Al O O O Al Al O O O Al Al O O O Al Al O O O Al Al O O O Al Al O O O Al Al O O O Al Al O O O Al Al O O O Al Al O Al O O Al O O O Al Al O O O Al Al O O O Al Al O O O Al Al O O O Al Nd N Nd N Nd N Nd N Nd N Nd N Nd N Nd N Nd N Nd N Nd N Nd N Nd N Nd N Nd N Nd N Nd N Nd N Nd N Nd N Nd N Nd N Nd N Nd N Nd N Nd N Nd N", "substrate_atoms": 80, "positions_from_the_learned_potential_A": [[4.42, 0.34, 6.77], [2.74, 0.62, 6.78], [2.48, 4.96, 7.12], [3.43, 3.36, 6.93], [4.1, 5.74, 6.96], [2.05, 2.3, 7.26], [6.19, 3.88, 7.05], [0.41, 1.46, 7.27], [6.71, 6.6, 7.19], [4.78, 6.99, 7.97], [4.71, 4.22, 7.95], [2.78, 4.92, 8.94], [3.49, 7.65, 9.08], [2.01, 2.16, 9.1], [5.37, 1.39, 9.13], [2.02, 6.52, 9.33], [3.9, 0.23, 9.21], [5.4, 5.72, 9.25], [4.57, 3.01, 9.42], [2.79, 3.53, 10.09], [2.47, 0.74, 10.32], [0.64, 1.24, 10.98], [1.32, 4.02, 11.14], [2.0, 6.44, 11.14], [5.32, 5.63, 11.14], [5.0, 2.88, 11.37], [3.88, 4.5, 11.37], [3.21, 2.07, 11.37], [4.56, 7.27, 11.54], [2.77, 7.77, 12.18], [2.44, 5.01, 12.41], [5.76, 5.51, 13.05], [4.23, 0.36, 13.22], [4.91, 2.79, 13.22], [3.12, 1.98, 13.22], [5.0, 7.15, 13.45], [1.68, 0.84, 13.45], [3.21, 6.34, 13.45], [2.35, 3.61, 13.62], [5.68, 4.11, 14.26], [5.35, 1.36, 14.49], [3.56, 1.86, 15.13], [4.23, 4.63, 15.3], [4.91, 7.06, 15.3], [3.12, 6.25, 15.3], [2.79, 3.49, 15.53], [1.68, 5.11, 15.54], [1.0, 2.68, 15.54], [2.35, 7.88, 15.7], [3.47, 0.46, 16.34], [5.35, 5.63, 16.57], [3.56, 6.12, 17.21], [0.91, 2.59, 17.38], [2.03, 0.97, 17.38], [2.7, 3.4, 17.38], [2.8, 7.78, 17.62], [4.59, 1.46, 17.61], [6.14, 6.94, 17.59], [5.26, 4.22, 17.8], [3.48, 4.72, 18.43], [3.13, 1.97, 18.66], [1.34, 2.45, 19.35], [2.03, 5.24, 19.49], [2.7, 7.68, 19.48], [6.07, 6.83, 19.4], [5.68, 4.08, 19.72], [4.61, 5.72, 19.68], [3.92, 3.27, 19.73], [3.11, 0.54, 19.74], [1.15, 1.13, 20.68], [3.22, 6.29, 20.73], [6.51, 6.78, 21.44], [4.85, 1.51, 21.75], [5.53, 4.04, 21.6], [3.88, 3.17, 21.64], [3.4, 0.46, 21.49], [2.45, 2.03, 21.8], [4.0, 7.56, 21.7], [3.06, 4.85, 21.96], [6.48, 5.28, 22.4], [4.07, 0.08, 45.07], [1.52, 0.08, 44.96], [1.51, 0.08, 42.51], [4.07, 0.08, 42.61], [4.07, 0.08, 39.86], [1.51, 0.08, 39.86], [1.51, 0.08, 37.3], [4.07, 0.08, 37.3], [4.07, 0.08, 34.74], [1.51, 0.08, 34.74], [1.51, 0.08, 32.17], [4.07, 0.08, 32.17], [4.07, 0.08, 29.61], [1.51, 0.08, 29.61], [1.53, 0.11, 27.03], [4.1, 0.04, 26.88], [4.11, 0.12, 24.51], [1.53, 0.23, 24.68], [1.4, 2.72, 45.07], [3.96, 2.72, 44.96], [3.95, 2.72, 42.51], [1.4, 2.72, 42.61], [1.4, 2.72, 39.86], [3.95, 2.72, 39.86], [3.95, 2.72, 37.3], [1.4, 2.72, 37.3], [1.4, 2.72, 34.74], [3.95, 2.72, 34.74], [3.95, 2.72, 32.17], [1.4, 2.72, 32.17], [1.4, 2.72, 29.61], [3.95, 2.72, 29.61], [3.94, 2.75, 26.9], [1.39, 2.81, 27.04], [1.39, 2.51, 24.03], [3.92, 2.9, 24.4], [3.84, 5.36, 45.07], [6.4, 5.36, 44.96], [6.39, 5.36, 42.51], [3.84, 5.37, 42.61], [3.84, 5.36, 39.86], [6.39, 5.36, 39.86], [6.39, 5.36, 37.3], [3.84, 5.36, 37.3], [3.84, 5.36, 34.74], [6.39, 5.36, 34.74], [6.39, 5.36, 32.17], [3.84, 5.36, 32.17], [3.84, 5.36, 29.61], [6.39, 5.36, 29.61], [6.4, 5.29, 26.99], [3.83, 5.35, 26.91], [3.85, 5.37, 24.39], [6.34, 5.49, 24.19]], "relaxed_positions_A": [[4.42, 0.34, 6.77], [2.74, 0.62, 6.78], [2.48, 4.96, 7.12], [3.43, 3.36, 6.93], [4.1, 5.74, 6.96], [2.05, 2.3, 7.26], [6.19, 3.88, 7.05], [0.41, 1.46, 7.27], [6.71, 6.6, 7.19], [4.78, 6.99, 7.97], [4.71, 4.22, 7.95], [2.78, 4.92, 8.94], [3.49, 7.65, 9.08], [2.01, 2.16, 9.1], [5.37, 1.39, 9.13], [2.02, 6.52, 9.33], [3.9, 0.23, 9.21], [5.4, 5.72, 9.25], [4.57, 3.01, 9.42], [2.79, 3.53, 10.09], [2.47, 0.74, 10.32], [0.64, 1.24, 10.98], [1.32, 4.02, 11.14], [2.0, 6.44, 11.14], [5.32, 5.63, 11.14], [5.0, 2.88, 11.37], [3.88, 4.5, 11.37], [3.21, 2.07, 11.37], [4.56, 7.27, 11.54], [2.77, 7.77, 12.18], [2.44, 5.01, 12.41], [5.76, 5.51, 13.05], [4.23, 0.36, 13.22], [4.91, 2.79, 13.22], [3.12, 1.98, 13.22], [5.0, 7.15, 13.45], [1.68, 0.84, 13.45], [3.21, 6.34, 13.45], [2.35, 3.61, 13.62], [5.68, 4.11, 14.26], [5.35, 1.36, 14.49], [3.56, 1.86, 15.13], [4.23, 4.63, 15.3], [4.91, 7.06, 15.3], [3.12, 6.25, 15.3], [2.79, 3.49, 15.53], [1.68, 5.11, 15.54], [1.0, 2.68, 15.54], [2.35, 7.88, 15.7], [3.47, 0.46, 16.34], [5.35, 5.63, 16.57], [3.56, 6.12, 17.21], [0.91, 2.59, 17.38], [2.03, 0.97, 17.38], [2.7, 3.4, 17.38], [2.8, 7.78, 17.62], [4.59, 1.46, 17.61], [6.13, 6.94, 17.59], [5.26, 4.22, 17.79], [3.48, 4.72, 18.43], [3.14, 1.98, 18.67], [1.35, 2.45, 19.36], [2.03, 5.23, 19.5], [2.71, 7.68, 19.47], [6.07, 6.82, 19.4], [5.68, 4.07, 19.74], [4.62, 5.71, 19.68], [3.92, 3.27, 19.76], [3.11, 0.54, 19.74], [1.16, 1.12, 20.67], [3.22, 6.28, 20.73], [6.51, 6.78, 21.42], [4.86, 1.5, 21.76], [5.54, 4.04, 21.63], [3.89, 3.16, 21.71], [3.41, 0.46, 21.49], [2.45, 2.01, 21.82], [4.01, 7.54, 21.69], [3.06, 4.85, 21.99], [6.48, 5.3, 22.4], [4.07, 0.11, 44.87], [1.51, 0.11, 44.76], [1.51, 0.11, 42.3], [4.07, 0.12, 42.4], [4.07, 0.11, 39.66], [1.51, 0.11, 39.66], [1.51, 0.11, 37.09], [4.07, 0.11, 37.09], [4.07, 0.11, 34.53], [1.51, 0.11, 34.53], [1.51, 0.11, 31.97], [4.07, 0.11, 31.97], [4.07, 0.11, 29.41], [1.51, 0.11, 29.41], [1.51, 0.14, 26.9], [4.08, 0.12, 26.79], [4.1, 0.13, 24.45], [1.52, 0.26, 24.58], [1.39, 2.76, 44.87], [3.95, 2.75, 44.76], [3.95, 2.76, 42.3], [1.39, 2.76, 42.4], [1.39, 2.75, 39.66], [3.95, 2.75, 39.66], [3.95, 2.75, 37.09], [1.39, 2.75, 37.09], [1.39, 2.75, 34.53], [3.95, 2.75, 34.53], [3.95, 2.75, 31.97], [1.39, 2.75, 31.97], [1.39, 2.75, 29.41], [3.95, 2.75, 29.41], [3.93, 2.79, 26.77], [1.39, 2.83, 26.9], [1.39, 2.51, 23.98], [3.94, 2.93, 24.28], [3.83, 5.4, 44.87], [6.39, 5.39, 44.76], [6.39, 5.4, 42.3], [3.83, 5.4, 42.4], [3.83, 5.4, 39.66], [6.39, 5.4, 39.66], [6.39, 5.4, 37.09], [3.83, 5.4, 37.09], [3.83, 5.4, 34.53], [6.39, 5.4, 34.53], [6.39, 5.4, 31.97], [3.83, 5.4, 31.97], [3.83, 5.4, 29.41], [6.39, 5.4, 29.41], [6.41, 5.3, 26.85], [3.81, 5.37, 26.79], [3.85, 5.4, 24.32], [6.34, 5.57, 24.21]], "largest_force_eV_per_A": 0.072}, "notes_on_the_results": {"warnings": ["Al₂O₃'s bare levels, and so the dipole, are those of its partly filled plane, and may be far from a real surface's. So may the line-up, where the crystals hardly bond."]}, "run_times": ["structure search with the learned potential PET-MAD and D3 (134 atoms): 474 s on 16 vCPUs (AMD EPYC).", "r²SCAN+rVV10 potentials and edges of a bulk crystal in our DFT code, 2 runs (2 to 10 atoms): 6 to 8 s each on 16 vCPUs (AMD EPYC, Intel Xeon).", "HSE06 band edges of a bulk crystal in our DFT code (10 atoms): 20 s on 16 vCPUs (Intel Xeon).", "HSE06 band edges of a bulk crystal in our DFT code (2 atoms): 11 s on 16 vCPUs (Intel Xeon).", "r²SCAN+rVV10 relaxation of a slab in our DFT code, 3 runs (54 to 134 atoms): 37 to 270 s each on 16 vCPUs (AMD EPYC).", "r²SCAN+rVV10 single point of a slab in our DFT code, 3 runs (54 to 134 atoms): 26 to 140 s each on 16 vCPUs (AMD EPYC)."]}